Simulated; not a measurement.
{"series": "Wet etching by HF₂⁻, with 3 further water molecules: Si–GeH₃, with GeH₃ or OSiH₃ on the centre", "what_changes": "the number of OSiH₃ groups on the centre", "about": "These values are gathered from the members' own records, and the series may have further members that aren't given here. A pair of members is compared in the methods that have both. The methods disagree on it if two put it in opposite orders, each by more than any stated margin, and it's otherwise too close to tell if one is within that margin. Signs are counted likewise. A percentage is null where the mean size is within the margin. Agreement between methods doesn't show that they're right.", "quantities": [{"quantity": "the free-energy barrier at 25 °C, in kJ/mol, as the largest rise from the separate reactants, their complex or an intermediate", "methods_and_checks": ["Each cluster is a free molecule, whose name gives the bond that breaks after a dash, or as atoms 1 and 2 of its SMILES, and one step's rate isn't a film's etch rate. The functionals' values are def2-TZVPD single points by PySCF 2.15.1, in SMD water unless another continuum is named, on B3LYP-D4's structures, which a learned potential proposed, and with B3LYP-D4's vibrations. Any CCSD(T) is Psi4 1.11's DLPNO, with MP2's correction to the basis limit and ωB97M-V's solvation. The separate reactants are the cluster alone, and the etchant with its waters, each at 1 mol/L but for water, which is pure. Every method's barrier is along the path whose top is the lowest found by ωB97M-V, though it may start from a minimum beside that path, and every method's highest free energy is on that same path, which needn't be the lowest by the other methods. These calculations missed their check against measurements. ωB97M-V's barriers are 13 kJ/mol (17%) off on average for molecules in water, and order 49 of 53 clearly different pairs rightly, but its differences are about as far off as the measured ones are large. Against films' etch rates it's 27 kJ/mol (30%) off for Si, Ge and their compounds, and 44 (54%) too low for metals' oxides. It orders only 24 of 35 clear pairs of films rightly, and wrongly makes nitride faster than silica in dilute HF, and Ge slower than Si in H₂O₂."], "members": [{"member": "Si(GeH₃)₃–GeH₃", "note": "Associative.", "ωB97M-V": 108.4, "PBE0-D3(BJ)": 119.4, "r²SCAN-D4": 110.8, "LC-ωPBE-D3(BJ)": 134.3, "ωB97M-V in C-PCM": 104.3}, {"member": "Si(OSiH₃)(GeH₃)₂–GeH₃", "note": "Associative. Its record lists a doubt.", "ωB97M-V": 65.3, "PBE0-D3(BJ)": 79.2, "r²SCAN-D4": 68.5, "LC-ωPBE-D3(BJ)": 95.4, "ωB97M-V in C-PCM": 67.4}, {"member": "Si(OSiH₃)₂(GeH₃)–GeH₃", "note": "Associative.", "ωB97M-V": 58.8, "PBE0-D3(BJ)": 61.8, "r²SCAN-D4": 49.3, "LC-ωPBE-D3(BJ)": 74.5, "ωB97M-V in C-PCM": 57.2}, {"member": "Si(OSiH₃)₃–GeH₃", "note": "Associative.", "ωB97M-V": 69.2, "PBE0-D3(BJ)": 73.5, "r²SCAN-D4": 61.9, "LC-ωPBE-D3(BJ)": 89.0, "ωB97M-V in C-PCM": 67.7}], "agreement": {"margin": 4.0, "all methods": {"on_each_member's_sign": {"agree": 4, "disagree": 0}, "on_each_pair's_order": {"agree": 5, "disagree": 0, "too_close_to_tell": 1}}, "PBE0-D3(BJ) against ωB97M-V": {"on_each_member's_sign": {"agree": 4, "disagree": 0}, "on_each_pair's_order": {"agree": 5, "disagree": 0, "too_close_to_tell": 1}, "mean_difference": 8.05, "mean_absolute_difference_as_percent_of_the_mean_size": 10.7, "mean_absolute_difference_in_changes_between_members_as_percent_of_their_mean_size": 25.8}, "r²SCAN-D4 against ωB97M-V": {"on_each_member's_sign": {"agree": 4, "disagree": 0}, "on_each_pair's_order": {"agree": 5, "disagree": 0, "too_close_to_tell": 1}, "mean_difference": -2.8, "mean_absolute_difference_as_percent_of_the_mean_size": 7.4, "mean_absolute_difference_in_changes_between_members_as_percent_of_their_mean_size": 31.3}, "LC-ωPBE-D3(BJ) against ωB97M-V": {"on_each_member's_sign": {"agree": 4, "disagree": 0}, "on_each_pair's_order": {"agree": 5, "disagree": 0, "too_close_to_tell": 1}, "mean_difference": 22.9, "mean_absolute_difference_as_percent_of_the_mean_size": 30.3, "mean_absolute_difference_in_changes_between_members_as_percent_of_their_mean_size": 32.3}, "ωB97M-V in C-PCM against ωB97M-V": {"on_each_member's_sign": {"agree": 4, "disagree": 0}, "on_each_pair's_order": {"agree": 5, "disagree": 0, "too_close_to_tell": 1}, "mean_difference": -1.27, "mean_absolute_difference_as_percent_of_the_mean_size": 3.1, "mean_absolute_difference_in_changes_between_members_as_percent_of_their_mean_size": 12.2}}}, {"quantity": "the path's highest free energy above the separate reactants at 25 °C, in kJ/mol", "methods_and_checks": ["Each cluster is a free molecule, whose name gives the bond that breaks after a dash, or as atoms 1 and 2 of its SMILES, and one step's rate isn't a film's etch rate. The functionals' values are def2-TZVPD single points by PySCF 2.15.1, in SMD water unless another continuum is named, on B3LYP-D4's structures, which a learned potential proposed, and with B3LYP-D4's vibrations. Any CCSD(T) is Psi4 1.11's DLPNO, with MP2's correction to the basis limit and ωB97M-V's solvation. The separate reactants are the cluster alone, and the etchant with its waters, each at 1 mol/L but for water, which is pure. Every method's barrier is along the path whose top is the lowest found by ωB97M-V, though it may start from a minimum beside that path, and every method's highest free energy is on that same path, which needn't be the lowest by the other methods. These calculations missed their check against measurements. ωB97M-V's barriers are 13 kJ/mol (17%) off on average for molecules in water, and order 49 of 53 clearly different pairs rightly, but its differences are about as far off as the measured ones are large. Against films' etch rates it's 27 kJ/mol (30%) off for Si, Ge and their compounds, and 44 (54%) too low for metals' oxides. It orders only 24 of 35 clear pairs of films rightly, and wrongly makes nitride faster than silica in dilute HF, and Ge slower than Si in H₂O₂."], "members": [{"member": "Si(GeH₃)₃–GeH₃", "ωB97M-V": 108.4, "PBE0-D3(BJ)": 119.4, "r²SCAN-D4": 110.8, "LC-ωPBE-D3(BJ)": 134.3, "ωB97M-V in C-PCM": 104.3}, {"member": "Si(OSiH₃)(GeH₃)₂–GeH₃", "ωB97M-V": 65.3, "PBE0-D3(BJ)": 79.2, "r²SCAN-D4": 68.5, "LC-ωPBE-D3(BJ)": 95.4, "ωB97M-V in C-PCM": 67.4}, {"member": "Si(OSiH₃)₂(GeH₃)–GeH₃", "ωB97M-V": 58.8, "PBE0-D3(BJ)": 61.8, "r²SCAN-D4": 49.3, "LC-ωPBE-D3(BJ)": 74.5, "ωB97M-V in C-PCM": 57.2}, {"member": "Si(OSiH₃)₃–GeH₃", "ωB97M-V": 69.2, "PBE0-D3(BJ)": 73.5, "r²SCAN-D4": 61.9, "LC-ωPBE-D3(BJ)": 89.0, "ωB97M-V in C-PCM": 67.7}], "agreement": {"margin": 4.0, "all methods": {"on_each_member's_sign": {"agree": 4, "disagree": 0}, "on_each_pair's_order": {"agree": 5, "disagree": 0, "too_close_to_tell": 1}}, "PBE0-D3(BJ) against ωB97M-V": {"on_each_member's_sign": {"agree": 4, "disagree": 0}, "on_each_pair's_order": {"agree": 5, "disagree": 0, "too_close_to_tell": 1}, "mean_difference": 8.05, "mean_absolute_difference_as_percent_of_the_mean_size": 10.7, "mean_absolute_difference_in_changes_between_members_as_percent_of_their_mean_size": 25.8}, "r²SCAN-D4 against ωB97M-V": {"on_each_member's_sign": {"agree": 4, "disagree": 0}, "on_each_pair's_order": {"agree": 5, "disagree": 0, "too_close_to_tell": 1}, "mean_difference": -2.8, "mean_absolute_difference_as_percent_of_the_mean_size": 7.4, "mean_absolute_difference_in_changes_between_members_as_percent_of_their_mean_size": 31.3}, "LC-ωPBE-D3(BJ) against ωB97M-V": {"on_each_member's_sign": {"agree": 4, "disagree": 0}, "on_each_pair's_order": {"agree": 5, "disagree": 0, "too_close_to_tell": 1}, "mean_difference": 22.9, "mean_absolute_difference_as_percent_of_the_mean_size": 30.3, "mean_absolute_difference_in_changes_between_members_as_percent_of_their_mean_size": 32.3}, "ωB97M-V in C-PCM against ωB97M-V": {"on_each_member's_sign": {"agree": 4, "disagree": 0}, "on_each_pair's_order": {"agree": 5, "disagree": 0, "too_close_to_tell": 1}, "mean_difference": -1.27, "mean_absolute_difference_as_percent_of_the_mean_size": 3.1, "mean_absolute_difference_in_changes_between_members_as_percent_of_their_mean_size": 12.2}}}]}